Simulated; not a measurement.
{"material": "C2/m CuAl(10-1) on Cmcm Ta₃N₅(001)", "family": "metals on semiconductors and insulators", "design": {"substrate": "Ta3N5", "film": "CuAl", "fit": 1}, "method": "One abrupt interface between two stoichiometric slabs in vacuum, at 0 K, with the film strained to the substrate. Indices are on the axes of each space group's standard setting. Each crystal was relaxed beforehand in r²SCAN+rVV10 in VASP. The learned potential PET-MAD ranked its faces and endings, and with D3 chose the arrangement, and but for magnetic metals and some other magnets set the film's thinning and inner displacements and each slab's far face, which DFT holds as they are. r²SCAN+rVV10 in our DFT code (PAW, 480 eV, dipole correction) relaxed up to 6 Å on each side of the interface, and the same atoms of each slab alone, for up to three pairs of endings. The values are those of the pair with the highest work of separation less the cost of its two cuts, which is the potential's less what the bare slabs gain in DFT. Band edges are those of the unstrained bulk crystals in HSE06, plus any spin–orbit shift from r²SCAN in VASP, lined up by the atoms' potentials in each slab's middle, and followed to the interface along any field there.", "check_against_measurements": {"summary": "The barriers were compared with published measurements on 249 pairs, whatever face was measured and with a pair's two barriers related by its measured gap, and were 0.45 eV off for electrons and 0.53 for holes (root mean square), with the largest misses on wide gaps. Their differences between two substrates under one metal beat predicting none, though for electrons only narrowly without the gaps of over 5 eV, but those between two metals on one substrate didn't: they were 0.44 eV off against 0.38, though 70% of those measured at 0.2 eV or more had the right sign. The works were compared with those of 62 pairs, mostly from liquid drops on ceramics or glass and then raised by 28% (the median by which the solid metals' calculated surface energies exceed their liquids' measured surface tensions), and were 0.76 J/m² too high on average, most of all on nitrides, SiC and diamond, and their differences were worse than predicting none (1.04 against 0.54 J/m²). The dipole is unchecked. Where two metals' barriers were calculated to differ by 0.65 eV or more, the measured difference was typically a third of that, so a ranking of metals is the calculation's, and may not hold in real contacts. The 25 electron barriers that were calculated at 0.6 eV or less, with 1.5 eV or more for holes, were 0.5 eV too low on average. About a fifth of the library was added after this comparison: most of its magnets, ordered alloys and semimetals, every crystal of over 24 atoms, and those with Pr, Nd or a noble gas. Eleven electron barriers with those metals, seven of them Cr's, were then 0.77 eV off, or 0.43 without Cr on BN, which was 2.2 eV too low. Three more were stopped unfinished.", "properties": {"electron barrier": {"bar": "missed, with an error in a change of substrate of 0.63 eV, against a bar of 0.40 and 1.31 for predicting no change", "least_change_taken_as_resolved": "0.65 eV"}, "hole barrier": {"bar": "missed, with an error in a change of substrate of 0.80 eV, against a bar of 0.40 and 1.71 for predicting no change", "least_change_taken_as_resolved": "0.8 eV"}}, "failed": {"a barrier's change between two metals on one substrate": "an error of 0.44 eV, against a bar of 0.40 and 0.38 for predicting no change", "work of separation": "an error in a change of 1.04 J/m², against a bar of 0.45 and 0.54 for predicting no change"}}, "known_limit": "Against measurements of liquid metals on crystals with a gap, this method's works of separation did worse than predicting no change. They are those of ideal, clean faces, and can be many times the measured ones, above all on diamond, SiC and nitrides. Our DFT code often warns that a k-mesh, which is shifted off Γ, lacks the crystal's symmetry. For 107 bulk crystals with that warning, the HSE06 gaps were within 0.1 eV of VASP's. Its effect on the slabs is untested.", "warnings": ["Nothing tests how far the two crystals would react in time, or whether this interface could be grown. Other faces, endings or oxygen contents can give very different values."], "caution": "Some of these results are doubtful; see the notes after them.", "substrate": {"formula": "Ta3N5", "space_group": "Cmcm", "lattice_lengths_A": [3.874, 10.24, 10.272], "face": "(001)", "cells_in_the_ending": 1, "outer_planes_before_relaxing": "TaN, N at 0.6 Å, TaN at 2.0 Å", "on_the_relaxed_bare_face": "each element's outermost atom lies at a depth of 0.0 Å for N and 0.2 Å for Ta", "hse06_gap_eV": 2.24, "r2scan_rvv10_gap_without_spin_orbit_coupling_eV": 1.58, "spin_orbit_coupling_included": true, "bare_ionisation_energy_eV": 5.39, "bare_electron_affinity_eV": 3.15}, "film": {"formula": "CuAl", "space_group": "C2/m", "lattice_lengths_A": [11.932, 4.062, 6.834], "face": "(10-1)", "cells_in_the_ending": 1, "outer_planes_before_relaxing": "Al, CuAl at 0.9 Å, Al at 1.3 Å, Cu₃Al at 2.1 Å", "on_the_relaxed_bare_face": "each element's outermost atom lies at a depth of 0.0 Å for Al and 0.7 Å for Cu", "note": "The lattice lengths are the unstrained crystal's, and the bare levels the strained film's.", "bare_work_function_eV": 4.33}, "fit": "1 cell of CuAl(10-1) on 2 of Ta₃N₅(001), with [010] along [100], in 39.7 Å² and 120 atoms; the film is strained by +4.5% and −4.6% in the plane and +0.0% along its normal", "values": {"electron_barrier_eV": 0.11, "hole_barrier_eV": 2.13, "work_of_separation_J_per_m2": 2.45, "shortest_distance_across_A": 1.86, "interface_dipole_eV": 1.07}, "standard_errors": {"electron_barrier_eV": 0.2, "hole_barrier_eV": 0.2, "interface_dipole_eV": 0.2}, "definitions": {"electron_barrier_eV": "The substrate's conduction edge less the Fermi level.", "hole_barrier_eV": "The Fermi level less the substrate's valence edge.", "work_of_separation_J_per_m2": "The energy to part the interface into two relaxed slabs, with the film still strained.", "shortest_distance_across_A": "The shortest distance between an atom of the substrate and one of the film.", "interface_dipole_eV": "How far joining raises the film's levels against the substrate's, from where a common vacuum level puts them.", "standard_errors": "Rough allowances for tied endings, a field in a slab, charge in r²SCAN's bands or a semimetal's gap on the k-mesh. They aren't statistical, and leave out the method's own error."}, "search": ["the learned potential PET-MAD, with D3's dispersion, relaxed 48 placings of 3 pairs of endings, and has a work of separation of 2.54 J/m² for this one", "Ta₃N₅ ends, before relaxing and in one cell of its face, in TaN, N at 0.6 Å, TaN at 2.0 Å", "CuAl ends, before relaxing and in one cell of its face, in Al, CuAl at 0.9 Å, Al at 1.3 Å, Cu₃Al at 2.1 Å"], "other_endings": ["in the same DFT with CuAl ending in Cu, Al at 0.3 Å, Cu₃Al at 1.1 Å, Al at 1.9 Å, which ranks 0.11 J/m² behind: electron barrier 0.13 eV, hole barrier 2.11 eV, dipole +1.07 eV and work of separation 2.34 J/m², with a bare work function of 4.35 eV for CuAl and Al–N nearest across (its joined cell's furthest atom, of Al, moved 0.70 Å; less sure, for charge in r²SCAN's own bands)", "in the same DFT with CuAl ending in CuAl, Al at 0.5 Å, Cu₃Al at 1.3 Å, Al at 2.1 Å, which ranks 0.30 J/m² behind: electron barrier 0.19 eV, hole barrier 2.05 eV, dipole +1.13 eV and work of separation 2.11 J/m², with a bare work function of 4.46 eV for CuAl and Al–N nearest across (its joined cell's furthest atom, of Al, moved 0.68 Å; less sure, for charge in r²SCAN's own bands)"], "bonding": "shortest distance across 1.86 Å (Al–N, the film's atom first); contacts within 1.17 times their covalent radii and 0.7 Å of both atoms' shortest: Al–N 7.6 per nm² at 1.86–1.92 Å, Cu–N 2.5 per nm² at 2.12 Å, Cu–Ta 5.0 per nm² at 2.76–3.00 Å, Al–Ta 2.5 per nm² at 2.82 Å", "structure": {"cell_A": [[3.874, 0.0, 0.0], [0.0, 10.24, 0.0], [0.0, 0.0, 51.84]], "symbols": "Ta N N Ta N N N Ta Ta N N Ta N N N Ta Ta N N Ta N N N Ta Ta N N Ta N N N Ta Ta N N Ta N N N Ta Ta N N Ta N N N Ta Ta N N Ta N N N Ta Ta N N Ta N N N Ta Ta N N Ta N N N Ta Ta N N Ta N N N Ta Cu Al Cu Cu Al Cu Al Cu Al Al Cu Al Cu Cu Al Cu Al Cu Al Al Cu Al Cu Cu Al Cu Al Cu Al Al Cu Al Cu Cu Al Cu Al Cu Al Al", "substrate_atoms": 80, "positions_from_the_learned_potential_A": [[3.87, 1.46, 6.89], [1.93, 2.02, 6.62], [1.94, 4.82, 7.34], [1.94, 3.24, 8.45], [3.87, 2.51, 8.56], [1.94, 4.66, 9.95], [1.94, 1.99, 10.36], [0.0, 1.38, 10.56], [1.94, 3.75, 11.77], [0.0, 3.16, 11.91], [0.0, 0.48, 12.38], [0.0, 2.02, 13.72], [1.94, 2.69, 13.72], [0.0, 0.48, 15.06], [0.0, 3.16, 15.53], [1.94, 3.75, 15.67], [3.87, 1.37, 16.9], [1.94, 1.96, 17.04], [1.94, 4.64, 17.51], [1.94, 3.1, 18.86], [0.0, 2.43, 18.86], [1.94, 4.64, 20.2], [1.94, 1.96, 20.67], [3.87, 1.37, 20.81], [1.94, 3.75, 22.04], [0.0, 3.16, 22.18], [0.0, 0.48, 22.65], [0.0, 2.02, 23.99], [1.94, 2.69, 23.99], [0.0, 0.48, 25.34], [0.0, 3.16, 25.8], [1.94, 3.75, 25.94], [0.0, 1.42, 27.15], [1.94, 2.0, 27.37], [1.94, 4.66, 27.83], [1.94, 3.23, 29.29], [3.87, 2.49, 29.21], [1.93, 4.55, 30.75], [1.94, 1.75, 30.95], [0.0, 1.25, 30.85], [1.93, 6.58, 6.89], [3.87, 7.14, 6.62], [3.87, 9.94, 7.34], [3.87, 8.36, 8.45], [1.94, 7.63, 8.56], [0.0, 9.78, 9.95], [3.87, 7.11, 10.36], [1.94, 6.5, 10.56], [0.0, 8.87, 11.77], [1.94, 8.28, 11.91], [1.94, 5.6, 12.38], [1.94, 7.14, 13.72], [0.0, 7.81, 13.72], [1.94, 5.6, 15.06], [1.94, 8.28, 15.53], [0.0, 8.87, 15.67], [1.94, 6.49, 16.9], [0.0, 7.08, 17.04], [3.87, 9.76, 17.51], [3.87, 8.22, 18.86], [1.94, 7.55, 18.86], [3.87, 9.76, 20.2], [0.0, 7.08, 20.67], [1.94, 6.49, 20.81], [0.0, 8.87, 22.04], [1.94, 8.28, 22.18], [1.94, 5.6, 22.65], [1.94, 7.14, 23.99], [0.0, 7.81, 23.99], [1.94, 5.6, 25.34], [1.94, 8.28, 25.8], [0.0, 8.87, 25.94], [1.94, 6.48, 27.14], [3.87, 7.06, 27.29], [0.01, 9.79, 27.78], [0.0, 8.24, 29.04], [1.94, 7.58, 29.06], [3.87, 9.63, 30.56], [0.0, 6.98, 30.77], [1.94, 6.43, 30.81], [0.0, 7.35, 45.22], [0.0, 4.81, 44.66], [1.94, 6.18, 44.32], [1.94, 3.5, 44.11], [1.94, 8.66, 44.51], [1.94, 0.82, 43.91], [0.0, 2.16, 43.52], [0.0, 9.66, 43.28], [0.0, 7.14, 42.81], [1.94, 5.1, 42.17], [1.94, 2.38, 41.9], [1.94, 9.82, 41.69], [0.01, 1.01, 41.01], [0.0, 8.62, 40.83], [0.01, 3.48, 40.9], [0.0, 5.9, 40.67], [1.94, 7.29, 40.1], [1.94, 4.58, 39.76], [1.94, 1.93, 39.51], [0.0, 10.12, 38.83], [0.0, 7.47, 38.59], [0.01, 4.75, 38.24], [1.94, 6.15, 37.63], [1.94, 3.45, 37.49], [1.94, 8.58, 37.43], [1.94, 0.78, 37.37], [0.0, 2.18, 36.67], [0.01, 9.75, 36.4], [0.0, 6.94, 36.17], [1.94, 4.94, 35.43], [1.94, 2.32, 35.2], [1.94, 9.94, 34.82], [0.01, 0.96, 33.93], [0.0, 8.54, 34.31], [0.0, 3.45, 33.97], [0.0, 5.85, 34.04], [1.94, 7.3, 33.54], [1.94, 4.61, 32.88], [1.94, 1.99, 32.8], [0.0, 8.45, 31.99]], "relaxed_positions_A": [[3.87, 1.46, 6.89], [1.93, 2.02, 6.62], [1.94, 4.82, 7.34], [1.94, 3.24, 8.45], [3.87, 2.51, 8.56], [1.94, 4.66, 9.95], [1.94, 1.99, 10.36], [0.0, 1.38, 10.56], [1.94, 3.75, 11.77], [0.0, 3.16, 11.91], [0.0, 0.48, 12.38], [0.0, 2.02, 13.72], [1.94, 2.69, 13.72], [0.0, 0.48, 15.06], [0.0, 3.16, 15.53], [1.94, 3.75, 15.67], [3.87, 1.37, 16.9], [1.94, 1.96, 17.04], [1.94, 4.64, 17.51], [1.94, 3.1, 18.86], [0.0, 2.43, 18.86], [1.94, 4.64, 20.2], [1.94, 1.96, 20.67], [3.87, 1.37, 20.81], [1.94, 3.75, 22.04], [0.0, 3.16, 22.18], [0.0, 0.48, 22.65], [0.0, 2.02, 23.99], [1.94, 2.69, 23.99], [0.0, 0.48, 25.34], [0.0, 3.16, 25.8], [1.94, 3.75, 25.94], [0.0, 1.42, 27.16], [1.94, 1.99, 27.34], [1.94, 4.65, 27.83], [1.94, 3.22, 29.3], [3.87, 2.45, 29.19], [1.94, 4.51, 30.76], [1.94, 1.75, 30.94], [0.0, 1.21, 30.87], [1.93, 6.58, 6.89], [3.87, 7.14, 6.62], [3.87, 9.94, 7.34], [3.87, 8.36, 8.45], [1.94, 7.63, 8.56], [0.0, 9.78, 9.95], [3.87, 7.11, 10.36], [1.94, 6.5, 10.56], [0.0, 8.87, 11.77], [1.94, 8.28, 11.91], [1.94, 5.6, 12.38], [1.94, 7.14, 13.72], [0.0, 7.81, 13.72], [1.94, 5.6, 15.06], [1.94, 8.28, 15.53], [0.0, 8.87, 15.67], [1.94, 6.49, 16.9], [0.0, 7.08, 17.04], [3.87, 9.76, 17.51], [3.87, 8.22, 18.86], [1.94, 7.55, 18.86], [3.87, 9.76, 20.2], [0.0, 7.08, 20.67], [1.94, 6.49, 20.81], [0.0, 8.87, 22.04], [1.94, 8.28, 22.18], [1.94, 5.6, 22.65], [1.94, 7.14, 23.99], [0.0, 7.81, 23.99], [1.94, 5.6, 25.34], [1.94, 8.28, 25.8], [0.0, 8.87, 25.94], [1.94, 6.48, 27.16], [3.87, 7.07, 27.26], [0.0, 9.79, 27.78], [0.0, 8.25, 29.03], [1.94, 7.59, 29.01], [3.87, 9.61, 30.55], [0.0, 6.97, 30.73], [1.94, 6.4, 30.77], [0.0, 7.28, 45.32], [0.0, 4.74, 44.76], [1.94, 6.1, 44.42], [1.94, 3.43, 44.22], [1.94, 8.59, 44.61], [1.94, 0.75, 44.01], [0.0, 2.08, 43.62], [0.0, 9.59, 43.38], [-0.0, 7.07, 42.91], [1.94, 5.02, 42.28], [1.94, 2.3, 42.0], [1.94, 9.75, 41.79], [0.0, 0.94, 41.11], [0.0, 8.54, 40.93], [0.0, 3.4, 41.0], [0.0, 5.83, 40.77], [1.94, 7.22, 40.21], [1.94, 4.5, 39.86], [1.94, 1.85, 39.61], [0.0, 10.05, 38.93], [0.0, 7.4, 38.69], [0.0, 4.68, 38.34], [1.94, 6.08, 37.69], [1.94, 3.38, 37.55], [1.94, 8.52, 37.53], [1.94, 0.72, 37.47], [0.0, 2.09, 36.73], [0.0, 9.7, 36.43], [0.0, 6.9, 36.26], [1.94, 4.91, 35.49], [1.94, 2.24, 35.26], [1.94, 9.9, 34.84], [0.0, 0.9, 33.86], [0.0, 8.47, 34.33], [0.0, 3.43, 34.01], [0.0, 5.83, 34.12], [1.94, 7.22, 33.47], [1.94, 4.61, 32.88], [1.94, 2.03, 32.82], [0.0, 8.42, 31.99]], "largest_force_eV_per_A": 0.029}, "notes_on_the_results": {"warnings": ["The Fermi level has reached r²SCAN's own conduction band, whose carriers hold it back, so the barriers are less sure. The edges are read just behind the relaxed atoms.", "The joined cell has rearranged, moving an atom of Al in CuAl by 1.6 Å, and another search could end elsewhere.", "The crystals have begun to react or mix, and the values include that. These atoms have lost at least half of their shortest bonds to their own crystal, and are bonded to the other: 1 Al of CuAl (from Cu to N)."]}, "run_times": ["structure search with the learned potential PET-MAD and D3 (120 atoms): 392 s on 16 vCPUs (AMD EPYC).", "r²SCAN+rVV10 potentials and edges of a bulk crystal in our DFT code (16 atoms): 6 s on 16 vCPUs (AMD EPYC).", "HSE06 band edges of a bulk crystal in our DFT code (16 atoms): 13 s on 16 vCPUs (AMD EPYC).", "r²SCAN+rVV10 relaxation of a slab in our DFT code, 7 runs (40 to 120 atoms): 33 to 326 s each on 16 vCPUs (AMD EPYC, Intel Xeon).", "r²SCAN+rVV10 single point of a slab in our DFT code, 7 runs (40 to 120 atoms): 32 to 322 s each on 16 vCPUs (AMD EPYC, Intel Xeon)."]}